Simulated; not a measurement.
{"subject": "a clean grain boundary", "material": "Al3Sc (L12)", "boundary": "Σ27 (115)[1-10] symmetric tilt boundary", "method": "Plane-wave PAW DFT in our DFT code, at 0 K, without vibrations or spin–orbit coupling. The cell is a periodic bicrystal of 128 atoms, with two equivalent boundaries about 13 Å apart. r²SCAN relaxed its atoms (to 0.01 eV/Å, from a shaken start in place of the program's test for saddles) and its third vector, with the other two held at r²SCAN's bulk lattice. The boundary's energy is the bicrystal's excess over the perfect crystal, on the same k-points in the plane. The work of separation is the energy to part one boundary into two faces in the same repeat, so it has no plastic work and no larger reconstruction. The faces are as the cut leaves them, and may keep part of the boundary. r²SCAN relaxed the faces on a coarser mesh, and their energy is on the bicrystal's. The values in PBEsol and RPBE are single points on r²SCAN's structures, scaled evenly to each method's own bulk volume. The bicrystal's mesh has 48 k-points, a Gaussian smearing of 0.15 eV is extrapolated to none, and the smooth cutoff's middle is 450 eV in r²SCAN, 450 eV in PBEsol and 450 eV in RPBE. The search for lower electronic states was on for these energies.", "search": "Potentials only proposed the structures. 769 trials, many with annealing, varied the grains' slide and the boundary's number of atoms, in one coincidence cell alone, at the crystal's own composition. Most ran on the learned potential NEP89, and the learned potential PET-MAD ranked the best. The first two searches, which were independent, ended on the same energy. r²SCAN relaxed 5 candidates, and this is the lowest that ended soundly, or the simplest within 0.003 J/m² plus 0.7% of it. The cut is the weakest that the potential found among 91 flat and wavy ones, with the two weakest compared in r²SCAN.", "lab_check": "Our energies of conducting compounds' boundaries have no lab check, as we found no usable measurement.", "our_tests": "These are of samples from all our crystals. Of 62 boundaries searched again, about three times as long and from other seeds, 4 fell by 3 to 5% in energy and no other by over 1%. In 30, grains 1.7 times as thick changed the energy by 1.3% on average (at most 6.5%), and the excess volume by 0.03 Å (10% of its mean). Relaxing 13 again, with no symmetry and the program's own tolerances and test for saddles, left 12 within 0.5%, while one grain of the other transformed. On six, VASP's r²SCAN was within 3% of our DFT code's in the work of separation, and in the energy within 4%, or 0.003 J/m² for a twin of 0.02.", "doubts": ["Its work of separation is an upper bound, as a larger repeat or a further search may find a weaker cut."], "geometry": {"relation": "The upper grain is the lower one turned by 180° about the boundary's normal.", "disorientation_deg": 31.6, "lower_grain's_directions": {"x": "[1-10]", "y": "[55-2]"}, "r²SCAN_lattice_constants_A": [4.087, 4.087, 4.087], "in_series": ["symmetric tilt about [1-10], at 31.6° (the tilt angle, which is 0° on (001))"]}, "boundary_energy_J_m2": {"r²SCAN": 0.957, "PBEsol": 0.914, "RPBE": 0.797}, "work_of_separation_J_m2": {"r²SCAN": 2.17, "PBEsol": 2.37, "RPBE": 1.83}, "agreement": "The methods agree on the sign of the boundary's energy, and span 17% of r²SCAN's value. The methods agree on the sign of the work of separation, and span 25% of r²SCAN's value.", "r²SCAN_form": {"about": "A bond joins unlike atoms within 3.61 Å, so any between like atoms go uncounted. An atom is disturbed if its nearest shells, of twelve or more atoms, lie, as a root mean square, over a tenth of the shortest bond from their places in either grain. A hole's radius is the distance from its middle to the nearest nucleus. Counts are for one boundary.", "excess_volume_A3_per_A2": 0.37, "repeat_in_coincidence_cells": 1, "repeat's_area_A2": 86.8, "the_boundary's_plane_is": "no mirror or glide plane", "disturbed_atoms_per_nm2": 23.0, "net_bonds_missing_per_nm2": 4.6, "bonds_cut_in_separation_per_nm2": 21.9, "shortest_distances_A": {"bicrystal": {"Al–Al": 2.71, "Al–Sc": 2.78, "Sc–Sc": 3.02}, "bulk": {"Al–Al": 2.89, "Al–Sc": 2.89, "Sc–Sc": 4.09}}, "roomiest_hole's_radius_A": {"bicrystal": 2.25, "bulk": 2.04}}, "r²SCAN_sites": {"about": "The 12 most disturbed of the boundary's unlike sites, and then the bulk's.", "columns": ["element", "height_over_the_boundary_A", "in_each_repeat", "bonds", "shortest_bond_A", "mean_bond_A", "voronoi_volume_A3", "bader_charge_e"], "rows": [["Al", 0.05, 1, 3, 2.89, 2.9, 16.2, -0.42], ["Sc", 0.06, 1, 11, 2.78, 2.83, 16.7, 1.22], ["Sc", 0.08, 1, 13, 2.91, 3.15, 21.5, 1.41], ["Al", 0.07, 2, 4, 3.21, 3.25, 21.1, -0.11], ["Al", 0.07, 2, 4, 2.78, 2.8, 16.4, -0.68], ["Al", 0.51, 1, 5, 2.9, 2.97, 21.1, -0.66], ["Sc", -1.4, 1, 10, 2.78, 2.89, 18.4, 1.25], ["Al", -1.37, 1, 4, 2.89, 2.95, 17.7, -0.42], ["Al", 1.51, 1, 4, 2.89, 2.95, 17.7, -0.38], ["Al", -1.29, 2, 3, 2.81, 2.85, 17.4, -0.4], ["Al", 1.42, 2, 3, 2.8, 2.85, 17.5, -0.4], ["Sc", 1.62, 1, 10, 2.78, 2.84, 17.3, 1.2], ["Sc", "bulk", null, 12, 2.89, 2.89, 17.1, 1.26], ["Al", "bulk", null, 4, 2.89, 2.89, 17.1, -0.42]]}, "r²SCAN_other_forms": [{"repeat_in_coincidence_cells": 1, "boundary_energy_J_m2": 1.056, "excess_volume_A3_per_A2": 0.46}, {"repeat_in_coincidence_cells": 1, "boundary_energy_J_m2": 1.11, "excess_volume_A3_per_A2": 0.42}], "r²SCAN_structure": {"about": "The relaxed bicrystal, in Cartesian Å. One boundary lies at z = 12.96, and the other at about 0.", "cell": [[5.779, 0.0, 0.0], [2.89, 15.015, 0.0], [0.0, 0.0, 25.911]], "atoms": ["Al 1.44 6.30 0.05", "Sc 4.33 6.36 0.06", "Al 5.76 13.75 0.07", "Al 2.91 13.75 0.07", "Al 5.83 1.67 0.07", "Al 2.84 1.67 0.07", "Sc 7.22 9.22 0.08", "Al 4.33 9.22 0.51", "Al 5.79 4.35 1.42", "Al 2.88 4.35 1.42", "Al 7.22 11.91 1.51", "Sc 4.33 11.90 1.62", "Sc 7.22 14.81 2.20", "Al 4.33 14.75 2.21", "Al 2.86 7.33 2.22", "Al 5.81 7.33 2.22", "Sc 1.44 2.47 2.93", "Al 4.33 2.53 2.96", "Al 2.86 9.98 2.98", "Al 5.81 9.98 2.98", "Sc 4.33 5.32 3.75", "Al 1.44 5.30 3.75", "Al 2.87 12.81 3.84", "Al 5.80 12.81 3.84", "Al 2.89 0.58 4.56", "Al 5.77 0.58 4.56", "Al 4.33 8.09 4.59", "Sc 7.22 8.07 4.61", "Al 5.78 3.35 5.33", "Al 2.89 3.35 5.33", "Al 7.22 10.86 5.38", "Sc 4.33 10.87 5.40", "Al 5.78 6.12 6.13", "Al 2.89 6.12 6.13", "Sc 7.22 13.65 6.18", "Al 4.33 13.63 6.19", "Al 4.33 1.42 6.92", "Sc 1.44 1.41 6.93", "Al 2.89 8.93 6.96", "Al 5.78 8.93 6.96", "Sc 4.33 4.19 7.70", "Al 1.44 4.19 7.74", "Al 2.89 11.70 7.78", "Al 5.78 11.70 7.78", "Sc 1.44 6.98 8.47", "Al 4.33 6.96 8.49", "Al 5.78 14.47 8.55", "Al 2.89 14.47 8.55", "Al 5.79 2.26 9.28", "Al 2.88 2.26 9.28", "Sc 4.33 9.73 9.34", "Al 7.22 9.74 9.36", "Al 5.82 5.07 10.10", "Al 2.85 5.07 10.10", "Al 4.33 12.51 10.15", "Sc 7.22 12.58 10.18", "Al 2.86 7.70 10.86", "Al 5.81 7.70 10.86", "Al 4.33 0.32 10.87", "Sc 1.44 0.24 10.88", "Sc 4.33 3.21 11.55", "Al 1.44 3.16 11.58", "Al 2.88 10.68 11.67", "Al 5.79 10.68 11.67", "Al 7.22 8.71 13.01", "Sc 4.33 8.66 13.02", "Al 2.91 1.26 13.02", "Al 5.76 1.26 13.02", "Al 2.84 13.34 13.02", "Al 5.83 13.34 13.02", "Sc 1.44 5.80 13.03", "Al 4.33 5.79 13.47", "Al 2.88 10.66 14.38", "Al 5.79 10.66 14.38", "Al 1.44 3.11 14.47", "Sc 4.33 3.11 14.57", "Sc 1.44 0.21 15.16", "Al 4.33 0.27 15.17", "Al 5.81 7.69 15.18", "Al 2.86 7.69 15.18", "Sc 7.22 12.54 15.89", "Al 4.33 12.49 15.91", "Al 5.81 5.04 15.93", "Al 2.86 5.04 15.93", "Al 7.22 9.72 16.70", "Sc 4.33 9.70 16.70", "Al 5.80 2.21 16.80", "Al 2.87 2.21 16.80", "Al 5.77 14.43 17.51", "Al 2.89 14.43 17.51", "Al 4.33 6.92 17.54", "Sc 1.44 6.94 17.57", "Al 2.89 11.66 18.28", "Al 5.78 11.66 18.28", "Al 1.44 4.15 18.34", "Sc 4.33 4.15 18.36", "Al 2.89 8.90 19.08", "Al 5.78 8.90 19.08", "Sc 1.44 1.37 19.14", "Al 4.33 1.38 19.14", "Al 4.33 13.59 19.88", "Sc 7.22 13.61 19.88", "Al 5.78 6.08 19.91", "Al 2.89 6.08 19.91", "Sc 4.33 10.83 20.65", "Al 7.22 10.83 20.69", "Al 5.78 3.32 20.74", "Al 2.89 3.32 20.74", "Sc 7.22 8.04 21.42", "Al 4.33 8.06 21.44", "Al 2.89 0.54 21.50", "Al 5.78 0.54 21.50", "Al 2.88 12.76 22.23", "Al 5.79 12.76 22.23", "Sc 4.33 5.29 22.30", "Al 1.44 5.28 22.32", "Al 2.85 9.95 23.05", "Al 5.82 9.95 23.05", "Al 4.33 2.50 23.11", "Sc 1.44 2.43 23.14", "Al 5.81 7.31 23.81", "Al 2.86 7.31 23.81", "Al 4.33 14.69 23.83", "Sc 7.22 14.77 23.84", "Sc 4.33 11.80 24.51", "Al 7.22 11.86 24.54", "Al 5.79 4.34 24.62", "Al 2.88 4.34 24.62"]}, "run_times": ["search for the boundary's low forms, on the learned potential NEP89 (in LAMMPS) and the learned potential PET-MAD, 2 runs: 618 to 732 s each on 16 vCPUs (AMD EPYC, Intel Xeon).", "r²SCAN relaxation of the bulk, in our DFT code (4 atoms): 14 s on 16 vCPUs (AMD EPYC).", "r²SCAN relaxation of one form of the boundary, with single points of it and of the perfect crystal, in our DFT code, 4 runs (120 to 128 atoms): 201 to 405 s each on 16 vCPUs (AMD EPYC).", "r²SCAN relaxation of one form of the boundary, with single points of it and of the perfect crystal, in our DFT code (136 atoms): 190 s on 32 vCPUs (AMD EPYC).", "r²SCAN single points of the bicrystal and the perfect crystal, in our DFT code, 3 runs (120 to 128 atoms): 710 to 854 s each on 32 vCPUs (AMD EPYC).", "search for the weakest cut, on the learned potential PET-MAD (128 atoms): 131 s on 16 vCPUs (AMD EPYC).", "r²SCAN relaxation and single point of the cleaved cell, in our DFT code, 2 runs (128 atoms): 534 to 817 s each on 32 vCPUs (AMD EPYC).", "PBEsol relaxation of the bulk, in our DFT code (4 atoms): 10 s on 16 vCPUs (AMD EPYC).", "PBEsol single points of the bicrystal and the perfect crystal, in our DFT code (128 atoms): 663 s on 16 vCPUs (AMD EPYC).", "PBEsol single point of the cleaved cell, in our DFT code (128 atoms): 247 s on 32 vCPUs (AMD EPYC).", "RPBE relaxation of the bulk, in our DFT code (4 atoms): 14 s on 16 vCPUs (AMD EPYC).", "RPBE single points of the bicrystal and the perfect crystal, in our DFT code (128 atoms): 360 s on 16 vCPUs (AMD EPYC).", "RPBE single point of the cleaved cell, in our DFT code (128 atoms): 315 s on 32 vCPUs (AMD EPYC)."]}